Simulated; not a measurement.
{"series": "The size of Au on a site of Ge in crystals with a gap, at the charge +1", "what_changes": "the host", "about": "These values are gathered from the members' own records, and the series may have further members that aren't given here. A pair of members is compared in the methods that have both. The methods disagree on it if two put it in opposite orders, each by more than any stated margin, and it's otherwise too close to tell if one is within that margin. Signs are counted likewise. A percentage is null where the mean size is within the margin. Agreement between methods doesn't show that they're right.", "quantities": [{"quantity": "the relaxation volume with the Fermi level tied to the conduction band's edge, in Å³", "methods_and_checks": ["Plane-wave PAW DFT, from supercells' stresses, with each method on its own lattice. Against measurements, and as a share of their mean size, HSE06 missed the volumes of 12 dopants in Si, Ge, GaAs and diamond by 20% on average, the pressure shifts of 16 levels in Si, Ge, GaAs and InP by 19%, and the traceless dipoles of 6 defects in Si and diamond by 26%, with every clear sign right. Most of those levels' shifts are largely the band's own. No other host was checked, and so no oxide or nitride."], "members": [{"member": "germanium", "note": "This volume may depend on the supercell."}, {"member": "rutile GeO2", "HSE06": 14.0, "DD-r²SCAN": 13.8, "r²SCAN": 14.3}]}]}